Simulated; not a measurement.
{"formula": "RaAcCuTe3", "space_group": "Cmcm", "property": "Bader charges", "method": {"name": "r²SCAN+rVV10, with Bader's analysis of the density", "program": "our DFT code", "known_error": "In our tests on over 100 crystals, our DFT code's and VASP's mean charges of an element differed by 0.01 e in the median, and by about 0.3 e at most, in perchlorates, where our DFT code's match a calculation with all the electrons."}, "notes": ["A Bader charge is not an oxidation state: in a salt it's usually smaller, and in an alloy it also counts how the atoms share the space.", "Our own script averages the atoms' charges, and gives any maximum of the density on a bond between two like atoms of a non-metal or metalloid to those atoms.", "The values leave out spin–orbit coupling.", "The remaining notes are on the crystal's structure and ground state.", "Nearly all the compounds of Ra from which the hull is built are copies of like elements' compounds, so a missing competing phase is likelier than usual.", "r²SCAN+rVV10 puts Cu's and Ag's filled d levels too high, so such a compound's gap is typically 0.6 to 1.1 eV too narrow, and can close.", "With spin–orbit coupling a gap in r²SCAN+rVV10 is usually too narrow, so it needn't be nearer the real one than the gap without."], "caution": "The crystal's structure or ground state is in some doubt; see the notes after the results.", "structure": {"cell": {"a": 4.648, "b": 15.04, "c": 12.288}, "sites": [["Ra", "4c", 0, 0.255, 0.25], ["Cu", "4c", 0, 0.5378, 0.25], ["Ac", "4a", 0, 0, 0], ["Te", "4c", 0, 0.935, 0.25], ["Te", "8f", 0, 0.3574, 0.5754]], "relaxed_in": "r²SCAN+rVV10", "starting_structure": "a guess, made by putting other elements into another crystal's structure, with its cell estimated from like compounds, by learned potentials and a fit to DFT's volumes"}, "values": {"mean_charges_e": {"Ra": 1.46, "Cu": 0.16, "Ac": 1.89, "Te": -1.17}, "mean_basin_volumes_Å3": {"Ra": 33.3, "Cu": 17.8, "Ac": 26.4, "Te": 45.8}}, "ground_state": {"method": "r²SCAN+rVV10", "program": "our DFT code", "energy_above_hull_meV_per_atom": 26, "magnetic_order": "none"}, "notes_on_the_results": {"notes": ["The remaining notes are on the crystal's structure and ground state.", "Another structure of this formula, one built by analogy with a form of BaLaCuTe₃, in space group Pnma, lies 24 meV per atom below the crystal."]}, "run_times": {"this_property": ["Our DFT code, r²SCAN+rVV10 single point with Bader charges (12 atoms, 96 k-points): 2.1 min on 4 vCPUs (Intel Xeon)."]}}